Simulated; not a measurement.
{"formula": "Mg2Rh3Ga", "space_group": "P-3m1", "property": "Bader charges", "method": {"name": "r²SCAN, with Bader's analysis of the density", "program": "our DFT code", "known_error": "In our tests on over 100 crystals, our DFT code's and VASP's mean charges of an element differed by 0.01 e in the median, and by about 0.3 e at most, in perchlorates, where our DFT code's match a calculation with all the electrons."}, "notes": ["Sites are numbered by element in the order of the structure's list, and are given only where an element's atoms differ by 0.05 e or more.", "A Bader charge is not an oxidation state: in a salt it's usually smaller, and in an alloy it also counts how the atoms share the space.", "Our own script averages the atoms' charges, and gives any maximum of the density on a bond between two like atoms of a non-metal or metalloid to those atoms.", "Electrons between the atoms, as in an electride, count as an atom's unless the density has a maximum there."], "values": {"mean_charges_e": {"Mg": 1.6, "Rh": -1.21, "Ga": 0.43}, "charges_of_unlike_sites_e": {"Rh1": -1.35, "Rh2": -1.14}, "mean_basin_volumes_Å3": {"Mg": 4.9, "Rh": 20.9, "Ga": 12.3}}, "structure": {"cell": {"a": 4.312, "c": 5.268}, "sites": [["Mg", "2d", "1/3", "2/3", 0.1609], ["Rh", "1a", 0, 0, 0], ["Rh", "2d", "1/3", "2/3", 0.6559], ["Ga", "1b", 0, 0, 0.5]], "relaxed_in": "r²SCAN", "starting_structure": "a guess, made by putting other elements into another crystal's structure, and relaxing or resizing it with learned potentials"}, "ground_state": {"method": "r²SCAN", "program": "our DFT code", "energy_above_hull_meV_per_atom": 0, "magnetic_order": "none"}, "run_times": {"this_property": ["Our DFT code, r²SCAN single point with Bader charges (6 atoms, 1,152 k-points): 15 s on 4 vCPUs (AMD EPYC)."]}}